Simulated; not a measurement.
{"material": "Fd-3m LaNi₂(110) on Pm-3m LaAlO₃(110)", "family": "metals on semiconductors and insulators", "design": {"substrate": "LaAlO3 Pm-3m", "film": "LaNi2", "fit": 1}, "method": "One abrupt interface between two stoichiometric slabs in vacuum, at 0 K, with the film strained to the substrate. Indices are on the axes of each space group's standard setting. Each crystal was relaxed beforehand in r²SCAN+rVV10 in VASP. The learned potential PET-MAD ranked its faces and endings, and with D3 chose the arrangement, and but for magnetic metals and some other magnets set the film's thinning and inner displacements and each slab's far face, which DFT holds as they are. r²SCAN+rVV10 in our DFT code (PAW, 480 eV, dipole correction) relaxed up to 6 Å on each side of the interface, and the same atoms of each slab alone, for up to three pairs of endings. The values are those of the pair with the highest work of separation less the cost of its two cuts, which is the potential's less what the bare slabs gain in DFT. Band edges are those of the unstrained bulk crystals in HSE06, plus any spin–orbit shift from r²SCAN in VASP, lined up by the atoms' potentials in each slab's middle, and followed to the interface along any field there.", "check_against_measurements": {"summary": "The barriers were compared with published measurements on 249 pairs, whatever face was measured and with a pair's two barriers related by its measured gap, and were 0.45 eV off for electrons and 0.53 for holes (root mean square), with the largest misses on wide gaps. Their differences between two substrates under one metal beat predicting none, though for electrons only narrowly without the gaps of over 5 eV, but those between two metals on one substrate didn't: they were 0.44 eV off against 0.38, though 70% of those measured at 0.2 eV or more had the right sign. The works were compared with those of 62 pairs, mostly from liquid drops on ceramics or glass and then raised by 28% (the median by which the solid metals' calculated surface energies exceed their liquids' measured surface tensions), and were 0.76 J/m² too high on average, most of all on nitrides, SiC and diamond, and their differences were worse than predicting none (1.04 against 0.54 J/m²). The dipole is unchecked. Where two metals' barriers were calculated to differ by 0.65 eV or more, the measured difference was typically a third of that, so a ranking of metals is the calculation's, and may not hold in real contacts. The 25 electron barriers that were calculated at 0.6 eV or less, with 1.5 eV or more for holes, were 0.5 eV too low on average. About a fifth of the library was added after this comparison: most of its magnets, ordered alloys and semimetals, every crystal of over 24 atoms, and those with Pr, Nd or a noble gas. Eleven electron barriers with those metals, seven of them Cr's, were then 0.77 eV off, or 0.43 without Cr on BN, which was 2.2 eV too low. Three more were stopped unfinished.", "properties": {"electron barrier": {"bar": "missed, with an error in a change of substrate of 0.63 eV, against a bar of 0.40 and 1.31 for predicting no change", "least_change_taken_as_resolved": "0.65 eV"}, "hole barrier": {"bar": "missed, with an error in a change of substrate of 0.80 eV, against a bar of 0.40 and 1.71 for predicting no change", "least_change_taken_as_resolved": "0.8 eV"}}, "failed": {"a barrier's change between two metals on one substrate": "an error of 0.44 eV, against a bar of 0.40 and 0.38 for predicting no change", "work of separation": "an error in a change of 1.04 J/m², against a bar of 0.45 and 0.54 for predicting no change"}}, "known_limit": "Against measurements of liquid metals on crystals with a gap, this method's works of separation did worse than predicting no change. They are those of ideal, clean faces, and can be many times the measured ones, above all on diamond, SiC and nitrides.", "warnings": ["Nothing tests how far the two crystals would react in time, or whether this interface could be grown. Other faces, endings or oxygen contents can give very different values."], "caution": "Some of these results are doubtful; see the notes after them.", "substrate": {"formula": "LaAlO3", "space_group": "Pm-3m", "lattice_lengths_A": [3.775, 3.775, 3.775], "face": "(110)", "cells_in_the_ending": 1, "outer_planes_before_relaxing": "O, LaAlO at 1.3 Å, O₂ at 2.7 Å (the cut goes through a plane of O₂, and leaves it partly filled, with O)", "on_the_relaxed_bare_face": "each element's outermost atom lies at a depth of 0.0 Å for O, 0.9 Å for La and 1.1 Å for Al", "hse06_gap_eV": 4.87, "r2scan_rvv10_gap_without_spin_orbit_coupling_eV": 4.0, "spin_orbit_coupling_included": true, "bare_ionisation_energy_eV": 7.39, "bare_electron_affinity_eV": 2.52}, "film": {"formula": "LaNi2", "space_group": "Fd-3m", "lattice_lengths_A": [7.277, 7.277, 7.277], "face": "(110)", "cells_in_the_ending": 1, "outer_planes_before_relaxing": "Ni₂, La₂Ni₂ at 1.3 Å, Ni₂ at 2.6 Å", "on_the_relaxed_bare_face": "each element's outermost atom lies at a depth of 0.0 Å for La and 1.1 Å for Ni", "note": "The lattice lengths are the unstrained crystal's, and the bare levels the strained film's.", "bare_work_function_eV": 2.35}, "fit": "1 cell of LaNi₂(110) on 2 of LaAlO₃(110), with [1-10] along [1-10], in 40.3 Å² and 100 atoms; the film is strained by +3.8% and +3.8% in the plane and −3.8% along its normal", "values": {"electron_barrier_eV": 0.86, "hole_barrier_eV": 4.01, "work_of_separation_J_per_m2": 1.64, "shortest_distance_across_A": 1.98, "interface_dipole_eV": -1.03}, "standard_errors": {}, "definitions": {"electron_barrier_eV": "The substrate's conduction edge less the Fermi level.", "hole_barrier_eV": "The Fermi level less the substrate's valence edge.", "work_of_separation_J_per_m2": "The energy to part the interface into two relaxed slabs, with the film still strained.", "shortest_distance_across_A": "The shortest distance between an atom of the substrate and one of the film.", "interface_dipole_eV": "How far joining raises the film's levels against the substrate's, from where a common vacuum level puts them."}, "search": ["the learned potential PET-MAD, with D3's dispersion, relaxed 32 placings of 2 pairs of endings, and has a work of separation of 1.81 J/m² for this one", "LaAlO₃ ends, before relaxing and in one cell of its face, in O, LaAlO at 1.3 Å, O₂ at 2.7 Å (the cut goes through a plane of O₂, and leaves it partly filled, with O)", "LaNi₂ ends, before relaxing and in one cell of its face, in Ni₂, La₂Ni₂ at 1.3 Å, Ni₂ at 2.6 Å"], "other_endings": ["in the same DFT with LaNi₂ ending in La₂Ni₂, Ni₂ at 1.3 Å, La₂Ni₂ at 2.6 Å, which ranks 0.25 J/m² behind: electron barrier 0.68 eV, hole barrier 4.19 eV, dipole −0.42 eV and work of separation 1.40 J/m², with a bare work function of 2.79 eV for LaNi₂ and Ni–O nearest across (its joined cell's furthest atom, of La, moved 0.70 Å)"], "bonding": "shortest distance across 1.98 Å (Ni–O, the film's atom first); contacts within 1.17 times their covalent radii and 0.7 Å of both atoms' shortest: Ni–O 5.0 per nm² at 1.98–2.02 Å, La–O 7.4 per nm² at 2.45–2.65 Å, Ni–Al 2.5 per nm² at 2.55 Å, Ni–La 5.0 per nm² at 3.61 Å", "structure": {"cell_A": [[0.0, 5.338, 0.0], [-7.55, 0.0, 0.0], [0.0, 0.0, 44.8]], "symbols": "O La Al O O O La Al O O O La Al O O O La Al O O O La Al O O O La Al O O O La Al O O O La Al O O O La Al O O O La Al O O O La Al O O O La Al O O O La Al O O O La Al O O La La Ni Ni Ni Ni La La Ni Ni Ni Ni La La Ni Ni Ni Ni La La Ni Ni Ni Ni La La Ni Ni Ni Ni", "substrate_atoms": 70, "positions_from_the_learned_potential_A": [[-1.89, 4.32, 7.22], [-3.77, 5.28, 8.18], [-1.89, 2.82, 8.29], [-3.77, 2.53, 8.12], [-1.89, 1.28, 9.43], [-1.89, 3.9, 9.74], [-3.78, 2.65, 10.93], [-1.89, 0.0, 10.9], [-3.77, 0.02, 10.9], [-1.89, 4.06, 12.31], [-1.89, 1.38, 12.2], [-3.77, 0.0, 13.58], [-1.89, 2.67, 13.58], [-3.77, 2.67, 13.58], [-1.89, 1.33, 14.91], [-1.89, 4.0, 14.91], [-3.77, 2.67, 16.25], [-1.89, 0.0, 16.25], [-3.77, 0.0, 16.25], [-1.89, 4.0, 17.58], [-1.89, 1.33, 17.58], [-3.77, 0.0, 18.92], [-1.89, 2.67, 18.92], [-3.77, 2.67, 18.92], [-1.86, 1.37, 20.32], [-1.92, 4.02, 20.25], [-3.77, 2.68, 21.5], [-1.86, 5.33, 21.62], [-3.77, 0.08, 21.61], [-1.95, 3.92, 22.87], [-1.8, 1.24, 23.09], [-3.77, 5.31, 24.15], [-1.9, 2.69, 24.24], [-3.78, 2.48, 24.32], [-2.0, 4.11, 25.52], [-5.66, 4.32, 7.22], [-7.55, 5.28, 8.18], [-5.66, 2.82, 8.29], [-7.55, 2.53, 8.12], [-5.66, 1.28, 9.43], [-5.66, 3.9, 9.74], [-0.0, 2.65, 10.93], [-5.66, 0.0, 10.9], [-7.55, 0.02, 10.9], [-5.66, 4.06, 12.31], [-5.66, 1.38, 12.2], [0.0, 0.0, 13.58], [-5.66, 2.67, 13.58], [0.0, 2.67, 13.58], [-5.66, 1.33, 14.91], [-5.66, 4.0, 14.91], [0.0, 2.67, 16.25], [-5.66, 0.0, 16.25], [0.0, 0.0, 16.25], [-5.66, 4.0, 17.58], [-5.66, 1.33, 17.58], [0.0, 0.0, 18.92], [-5.66, 2.67, 18.92], [0.0, 2.67, 18.92], [-5.68, 1.38, 20.32], [-5.63, 4.04, 20.22], [-0.02, 2.66, 21.56], [-5.69, 5.33, 21.59], [-0.0, 5.28, 21.6], [-5.6, 3.9, 22.79], [-5.74, 1.21, 23.09], [-7.51, 5.3, 24.47], [-5.68, 2.71, 24.17], [-7.54, 2.72, 24.3], [-5.5, 4.11, 25.36], [-1.75, 0.25, 37.57], [-4.21, 2.92, 37.58], [-6.75, 4.24, 37.09], [-6.75, 1.57, 37.09], [-1.18, 2.91, 36.28], [-4.76, 0.24, 36.28], [-5.82, 2.91, 34.86], [-0.12, 0.24, 34.86], [-2.97, 1.58, 35.15], [-2.97, 4.25, 35.15], [-4.79, 0.24, 33.77], [-1.15, 2.91, 33.77], [-2.07, 0.24, 32.52], [-3.87, 2.91, 32.52], [-6.74, 4.25, 32.52], [-6.74, 1.58, 32.52], [-1.08, 2.92, 31.32], [-4.85, 0.25, 31.35], [-5.73, 2.94, 29.97], [-0.1, 0.27, 30.12], [-3.0, 1.6, 30.06], [-2.99, 4.25, 30.04], [-4.81, 0.33, 28.93], [-1.23, 2.86, 28.9], [-2.04, 0.15, 27.55], [-4.1, 2.8, 26.93], [-6.89, 4.19, 27.87], [-6.87, 1.51, 27.74], [-0.92, 2.7, 26.54], [-5.26, 0.18, 26.67]], "relaxed_positions_A": [[-1.89, 4.32, 7.22], [-3.77, 5.28, 8.18], [-1.89, 2.82, 8.29], [-3.77, 2.53, 8.12], [-1.89, 1.28, 9.43], [-1.89, 3.9, 9.74], [-3.78, 2.65, 10.93], [-1.89, 0.0, 10.9], [-3.77, 0.02, 10.9], [-1.89, 4.06, 12.31], [-1.89, 1.38, 12.2], [-3.77, 0.0, 13.58], [-1.89, 2.67, 13.58], [-3.77, 2.67, 13.58], [-1.89, 1.33, 14.91], [-1.89, 4.0, 14.91], [-3.77, 2.67, 16.25], [-1.89, 0.0, 16.25], [-3.77, 0.0, 16.25], [-1.89, 4.0, 17.58], [-1.89, 1.33, 17.58], [-3.77, 0.0, 18.92], [-1.89, 2.67, 18.92], [-3.77, 2.67, 18.92], [-1.85, 1.37, 20.3], [-1.93, 4.03, 20.22], [-3.76, 2.67, 21.53], [-1.86, 5.33, 21.61], [-3.77, 0.11, 21.59], [-1.99, 3.92, 22.85], [-1.8, 1.25, 23.07], [-3.77, 5.33, 24.18], [-1.89, 2.72, 24.24], [-3.79, 2.5, 24.31], [-2.01, 4.12, 25.54], [-5.66, 4.32, 7.22], [-7.55, 5.28, 8.18], [-5.66, 2.82, 8.29], [-7.55, 2.53, 8.12], [-5.66, 1.28, 9.43], [-5.66, 3.9, 9.74], [-0.0, 2.65, 10.93], [-5.66, 0.0, 10.9], [-7.55, 0.02, 10.9], [-5.66, 4.06, 12.31], [-5.66, 1.38, 12.2], [0.0, 0.0, 13.58], [-5.66, 2.67, 13.58], [0.0, 2.67, 13.58], [-5.66, 1.33, 14.91], [-5.66, 4.0, 14.91], [0.0, 2.67, 16.25], [-5.66, 0.0, 16.25], [0.0, 0.0, 16.25], [-5.66, 4.0, 17.58], [-5.66, 1.33, 17.58], [0.0, 0.0, 18.92], [-5.66, 2.67, 18.92], [0.0, 2.67, 18.92], [-5.7, 1.39, 20.32], [-5.62, 4.07, 20.18], [-0.02, 2.66, 21.61], [-5.69, 5.33, 21.59], [-0.0, 5.26, 21.57], [-5.56, 3.88, 22.76], [-5.76, 1.22, 23.08], [-7.51, 5.35, 24.57], [-5.69, 2.74, 24.15], [-7.54, 2.78, 24.23], [-5.52, 4.11, 25.37], [-1.74, 0.21, 37.68], [-4.2, 2.88, 37.7], [-6.73, 4.2, 37.2], [-6.73, 1.53, 37.2], [-1.17, 2.87, 36.39], [-4.75, 0.2, 36.39], [-5.81, 2.87, 34.97], [-0.11, 0.2, 34.97], [-2.96, 1.54, 35.26], [-2.96, 4.21, 35.26], [-4.78, 0.2, 33.88], [-1.13, 2.87, 33.89], [-2.05, 0.2, 32.63], [-3.86, 2.87, 32.64], [-6.73, 4.21, 32.63], [-6.73, 1.54, 32.63], [-1.06, 2.89, 31.42], [-4.83, 0.19, 31.44], [-5.67, 2.86, 30.04], [-0.03, 0.2, 30.21], [-2.98, 1.54, 30.18], [-2.97, 4.2, 30.17], [-4.8, 0.22, 28.99], [-1.21, 2.79, 29.02], [-2.08, 0.08, 27.68], [-4.14, 2.79, 26.91], [-6.94, 4.13, 27.92], [-6.94, 1.54, 27.78], [-1.03, 2.73, 26.64], [-5.35, 0.2, 26.73]], "largest_force_eV_per_A": 0.034}, "notes_on_the_results": {"warnings": ["LaAlO₃'s bare levels, and so the dipole, are those of its partly filled plane, and may be far from a real surface's. So may the line-up, where the crystals hardly bond.", "Alone, the slab of LaNi₂ has rearranged, moving an atom of Ni by 2.7 Å. Its bare levels are that slab's, and the work is measured against it."]}, "run_times": ["structure search with the learned potential PET-MAD and D3 (100 atoms): 276 s on 16 vCPUs (AMD EPYC).", "r²SCAN+rVV10 potentials and edges of a bulk crystal in our DFT code (5 atoms): 4 s on 16 vCPUs (AMD EPYC).", "HSE06 band edges of a bulk crystal in our DFT code (5 atoms): 5 s on 16 vCPUs (AMD EPYC).", "r²SCAN+rVV10 relaxation of a slab in our DFT code, 4 runs (30 to 100 atoms): 41 to 693 s each on 16 vCPUs (AMD EPYC, Intel Xeon).", "r²SCAN+rVV10 single point of a slab in our DFT code, 4 runs (30 to 100 atoms): 60 to 223 s each on 16 vCPUs (AMD EPYC, Intel Xeon).", "r²SCAN+rVV10 relaxation of a slab in our DFT code (30 atoms): 89 s on 16 vCPUs (AMD EPYC).", "r²SCAN+rVV10 single point of a slab in our DFT code (30 atoms): 115 s on 16 vCPUs (AMD EPYC)."]}